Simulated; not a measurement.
{"series": "Clusters of 4 atoms on bare RuO₂(110)", "what_changes": "the metal", "about": "These values are gathered from the members' own records, and the series may have further members that aren't given here. A pair of members is compared in the methods that have both. The methods disagree on it if two put it in opposite orders, each by more than any stated margin, and it's otherwise too close to tell if one is within that margin. Signs are counted likewise. A percentage is null where the mean size is within the margin. Agreement between methods doesn't show that they're right.", "quantities": [{"quantity": "heaped less flat, for the whole cluster (positive if flat is lower), in eV", "methods_and_checks": ["Slab DFT in our DFT code, on the lowest flat and heaped clusters that a search with learned potentials and DFT found. Each semilocal method relaxed those, and any hybrid's or VASP's values are single points. A positive binding is a gain. One that breaks or much stretches a bond of the slab counts as reacted, and is used only where no other was found, or where most clusters react. A cluster is heaped if an atom sits on top of others, or stands over 1.2 Å above one and clearly further from the slab, so an upright one counts. Any other is called flat, and can be tilted, puckered or even three-dimensional. Either may be a saddle. This method missed our own marks against measurements. In r²SCAN+rVV10, dimers' binding on metals had a median error of 47% (0.09 eV; always guessing the measured median gives 34%), too strong in 6 of 14, with the right sign in 10 of 11 changes over 0.1 eV. Lone atoms' binding, nearly all on metals, had a median error of 26% (0.53 eV; always guessing the measured median gives 15%), too strong in 21 of 26, with the right sign in 48 of 62 changes over 0.1 eV. Whether the flat cluster of six is the lower gave the observed wetting in 50 of 59 pairs, and wrongly said 'wets' in 9 and 'does not wet' in 0, while guessing that metals alone are wetted gets 50. No nitride, silica or passivated face was among these. The search can miss a form's lowest cluster, and the slab, its mesh or a sheet's cell can be too small. A search of twice the effort from another seed, on 25 random pairs whose surface mostly stays intact, ended over 0.1 eV lower for 8 of 129 structures and as much higher for 1 (by at most 1.2 eV, or 11% of that one's binding against free atoms). It found 6 forms that the first hadn't, and missed 3. With a denser mesh (and a metal one layer thicker) or a wider sheet, the binding per atom of 12 clusters of four against free atoms moved by at most 0.09 eV (2%). Heaped less flat moved by at most 0.11 eV (10% of its mean size), but for one case whose new search missed the lowest heap, by 2.0 eV."], "members": [{"member": "Ag", "note": "Its own record lists doubts.", "PBEsol": 0.37, "r²SCAN+rVV10": 0.48, "RPBE": 0.02}, {"member": "Al", "note": "A reacted structure lies 3.0 eV lower in PBEsol. Its own record lists doubts.", "PBEsol": 1.02, "r²SCAN+rVV10": 0.94, "RPBE": 0.71}, {"member": "Au", "note": "In RPBE its lone adatom is another, from a wider search. Its own record lists doubts.", "PBEsol": 0.28, "r²SCAN+rVV10": 0.35, "RPBE": -0.21}, {"member": "Bi", "note": "Its own record lists doubts.", "PBEsol": 0.52, "r²SCAN+rVV10": 0.66, "RPBE": 0.2}, {"member": "Co", "note": "In r²SCAN+rVV10 its lone adatom is another, from a wider search. Its own record lists doubts.", "PBEsol": 0.58, "r²SCAN+rVV10": 1.01, "RPBE": 0.38}, {"member": "Cu", "note": "In r²SCAN+rVV10 and RPBE its lone adatom is another, from a wider search. Its own record lists doubts.", "PBEsol": 0.85, "r²SCAN+rVV10": 0.83, "RPBE": 0.56}, {"member": "Fe", "note": "Its own record lists doubts.", "PBEsol": 0.77, "r²SCAN+rVV10": 1.18, "RPBE": 0.55}, {"member": "In", "note": "Its own record lists doubts.", "PBEsol": 0.48, "r²SCAN+rVV10": 0.52, "RPBE": 0.37}, {"member": "Ir", "note": "Its own record lists doubts.", "PBEsol": 0.84, "r²SCAN+rVV10": 0.97, "RPBE": 0.52}, {"member": "Mn", "note": "A reacted structure lies 1.2 eV lower in PBEsol. Its own record lists doubts.", "PBEsol": 1.04, "r²SCAN+rVV10": 1.82, "RPBE": 1.1}, {"member": "Mo", "note": "Its flat form's atoms differ in height by 0.9 Å, so that form isn't a level layer. A reacted structure lies 5.2 eV lower in PBEsol. In r²SCAN+rVV10 and RPBE its lone adatom is another, from a wider search. Its own record lists doubts.", "PBEsol": 0.49, "r²SCAN+rVV10": 0.52}, {"member": "Ni", "note": "In RPBE its lone adatom is another, from a wider search. Its own record lists doubts.", "PBEsol": 0.61, "r²SCAN+rVV10": 0.76, "RPBE": 0.29}, {"member": "Pd", "note": "Its own record lists doubts.", "PBEsol": 0.55, "r²SCAN+rVV10": 0.37, "RPBE": 0.11}, {"member": "Pt", "note": "Its own record lists doubts.", "PBEsol": 0.21, "r²SCAN+rVV10": -0.04, "RPBE": -0.25}, {"member": "Rh", "note": "Its own record lists doubts.", "PBEsol": 0.81, "r²SCAN+rVV10": 0.78, "RPBE": 0.41}, {"member": "Ru", "note": "Its own record lists doubts.", "PBEsol": 0.62, "r²SCAN+rVV10": 1.24, "RPBE": 0.86}, {"member": "Sb", "note": "Its own record lists doubts.", "PBEsol": 1.08, "r²SCAN+rVV10": 1.08, "RPBE": 0.71}, {"member": "Sn", "note": "Its own record lists doubts.", "PBEsol": 1.67, "r²SCAN+rVV10": 1.67}, {"member": "Zn", "note": "Its own record lists doubts.", "PBEsol": 1.2, "r²SCAN+rVV10": 1.6, "RPBE": 0.61}], "agreement": {"margin": 0.05, "r²SCAN+rVV10 against PBEsol": {"on_each_member's_sign": {"agree": 18, "disagree": 0, "too_close_to_tell": 1}, "on_each_pair's_order": {"agree": 133, "disagree": 18, "too_close_to_tell": 20}, "mean_difference": 0.145, "mean_absolute_difference_as_percent_of_the_mean_size": 27.7, "mean_absolute_difference_in_changes_between_members_as_percent_of_their_mean_size": 73.7}, "RPBE against PBEsol": {"on_each_member's_sign": {"agree": 14, "disagree": 2, "too_close_to_tell": 1}, "on_each_pair's_order": {"agree": 104, "disagree": 12, "too_close_to_tell": 20}, "mean_difference": -0.288, "mean_absolute_difference_as_percent_of_the_mean_size": 46.4, "mean_absolute_difference_in_changes_between_members_as_percent_of_their_mean_size": 64.3}}}, {"quantity": "binding per atom, against lone adatoms, in eV", "methods_and_checks": ["Slab DFT in our DFT code, on the lowest flat and heaped clusters that a search with learned potentials and DFT found. Each semilocal method relaxed those, and any hybrid's or VASP's values are single points. A positive binding is a gain. One that breaks or much stretches a bond of the slab counts as reacted, and is used only where no other was found, or where most clusters react. A cluster is heaped if an atom sits on top of others, or stands over 1.2 Å above one and clearly further from the slab, so an upright one counts. Any other is called flat, and can be tilted, puckered or even three-dimensional. Either may be a saddle. This method missed our own marks against measurements. In r²SCAN+rVV10, dimers' binding on metals had a median error of 47% (0.09 eV; always guessing the measured median gives 34%), too strong in 6 of 14, with the right sign in 10 of 11 changes over 0.1 eV. Lone atoms' binding, nearly all on metals, had a median error of 26% (0.53 eV; always guessing the measured median gives 15%), too strong in 21 of 26, with the right sign in 48 of 62 changes over 0.1 eV. Whether the flat cluster of six is the lower gave the observed wetting in 50 of 59 pairs, and wrongly said 'wets' in 9 and 'does not wet' in 0, while guessing that metals alone are wetted gets 50. No nitride, silica or passivated face was among these. The search can miss a form's lowest cluster, and the slab, its mesh or a sheet's cell can be too small. A search of twice the effort from another seed, on 25 random pairs whose surface mostly stays intact, ended over 0.1 eV lower for 8 of 129 structures and as much higher for 1 (by at most 1.2 eV, or 11% of that one's binding against free atoms). It found 6 forms that the first hadn't, and missed 3. With a denser mesh (and a metal one layer thicker) or a wider sheet, the binding per atom of 12 clusters of four against free atoms moved by at most 0.09 eV (2%). Heaped less flat moved by at most 0.11 eV (10% of its mean size), but for one case whose new search missed the lowest heap, by 2.0 eV."], "members": [{"member": "Ag", "note": "Its own record lists doubts.", "PBEsol": 0.74, "r²SCAN+rVV10": 0.8, "RPBE": 0.51}, {"member": "Al", "note": "A reacted structure lies 3.0 eV lower in PBEsol. Its own record lists doubts.", "PBEsol": 0.27, "r²SCAN+rVV10": -0.03, "RPBE": 0.06}, {"member": "Au", "note": "In RPBE its lone adatom is another, from a wider search. Its own record lists doubts.", "PBEsol": 0.97, "r²SCAN+rVV10": 1.02, "RPBE": 0.66}, {"member": "Bi", "note": "Its own record lists doubts.", "PBEsol": 0.48, "r²SCAN+rVV10": 0.45, "RPBE": 0.53}, {"member": "Co", "note": "In r²SCAN+rVV10 its lone adatom is another, from a wider search. Its own record lists doubts.", "PBEsol": 0.65, "r²SCAN+rVV10": 0.39, "RPBE": 0.38}, {"member": "Cu", "note": "In r²SCAN+rVV10 and RPBE its lone adatom is another, from a wider search. Its own record lists doubts.", "PBEsol": 0.89, "r²SCAN+rVV10": 0.78, "RPBE": 0.67}, {"member": "Fe", "note": "Its own record lists doubts.", "PBEsol": 0.48, "r²SCAN+rVV10": 0.21, "RPBE": 0.17}, {"member": "In", "note": "Its own record lists doubts.", "PBEsol": -0.01, "r²SCAN+rVV10": -0.17, "RPBE": -0.34}, {"member": "Ir", "note": "Its own record lists doubts.", "PBEsol": 1.61, "r²SCAN+rVV10": 1.66, "RPBE": 1.1}, {"member": "Mg", "note": "A reacted structure lies 0.8 eV lower in PBEsol. Its own record lists doubts.", "PBEsol": 0.08, "r²SCAN+rVV10": -0.08, "RPBE": -0.02}, {"member": "Mn", "note": "A reacted structure lies 1.2 eV lower in PBEsol. Its own record lists doubts.", "PBEsol": 0.15, "r²SCAN+rVV10": -0.01, "RPBE": -0.12}, {"member": "Mo", "note": "Its flat form's atoms differ in height by 0.9 Å, so that form isn't a level layer. A reacted structure lies 5.2 eV lower in PBEsol. In r²SCAN+rVV10 and RPBE its lone adatom is another, from a wider search. Its own record lists doubts.", "PBEsol": 0.79, "r²SCAN+rVV10": 0.58}, {"member": "Ni", "note": "In RPBE its lone adatom is another, from a wider search. Its own record lists doubts.", "PBEsol": 0.68, "r²SCAN+rVV10": 0.59, "RPBE": 0.56}, {"member": "Pd", "note": "Its own record lists doubts.", "PBEsol": 0.82, "r²SCAN+rVV10": 0.7, "RPBE": 0.51}, {"member": "Pt", "note": "Its own record lists doubts.", "PBEsol": 1.27, "r²SCAN+rVV10": 1.17, "RPBE": 1.01}, {"member": "Rh", "note": "Its own record lists doubts.", "PBEsol": 1.11, "r²SCAN+rVV10": 1.04, "RPBE": 1.05}, {"member": "Ru", "note": "Its own record lists doubts.", "PBEsol": 1.22, "r²SCAN+rVV10": 1.38, "RPBE": 1.29}, {"member": "Sb", "note": "Its own record lists doubts.", "PBEsol": 0.43, "r²SCAN+rVV10": 0.38, "RPBE": 0.5}, {"member": "Sn", "note": "Its own record lists doubts.", "PBEsol": -0.04, "r²SCAN+rVV10": -0.29, "RPBE": -0.24}, {"member": "Zn", "note": "Its own record lists doubts.", "PBEsol": 0.48, "r²SCAN+rVV10": 0.62, "RPBE": 0.34}], "agreement": {"margin": 0.04, "r²SCAN+rVV10 against PBEsol": {"on_each_member's_sign": {"agree": 15, "disagree": 1, "too_close_to_tell": 4}, "on_each_pair's_order": {"agree": 171, "disagree": 6, "too_close_to_tell": 13}, "mean_difference": -0.094, "mean_absolute_difference_as_percent_of_the_mean_size": 21.3, "mean_absolute_difference_in_changes_between_members_as_percent_of_their_mean_size": 30.0}, "RPBE against PBEsol": {"on_each_member's_sign": {"agree": 15, "disagree": 1, "too_close_to_tell": 3}, "on_each_pair's_order": {"agree": 147, "disagree": 9, "too_close_to_tell": 15}, "mean_difference": -0.193, "mean_absolute_difference_as_percent_of_the_mean_size": 32.6, "mean_absolute_difference_in_changes_between_members_as_percent_of_their_mean_size": 31.8}}}, {"quantity": "energy per atom over the bulk metal, in eV", "methods_and_checks": ["Slab DFT in our DFT code, on the lowest flat and heaped clusters that a search with learned potentials and DFT found. Each semilocal method relaxed those, and any hybrid's or VASP's values are single points. A positive binding is a gain. One that breaks or much stretches a bond of the slab counts as reacted, and is used only where no other was found, or where most clusters react. A cluster is heaped if an atom sits on top of others, or stands over 1.2 Å above one and clearly further from the slab, so an upright one counts. Any other is called flat, and can be tilted, puckered or even three-dimensional. Either may be a saddle. This method missed our own marks against measurements. In r²SCAN+rVV10, dimers' binding on metals had a median error of 47% (0.09 eV; always guessing the measured median gives 34%), too strong in 6 of 14, with the right sign in 10 of 11 changes over 0.1 eV. Lone atoms' binding, nearly all on metals, had a median error of 26% (0.53 eV; always guessing the measured median gives 15%), too strong in 21 of 26, with the right sign in 48 of 62 changes over 0.1 eV. Whether the flat cluster of six is the lower gave the observed wetting in 50 of 59 pairs, and wrongly said 'wets' in 9 and 'does not wet' in 0, while guessing that metals alone are wetted gets 50. No nitride, silica or passivated face was among these. The search can miss a form's lowest cluster, and the slab, its mesh or a sheet's cell can be too small. A search of twice the effort from another seed, on 25 random pairs whose surface mostly stays intact, ended over 0.1 eV lower for 8 of 129 structures and as much higher for 1 (by at most 1.2 eV, or 11% of that one's binding against free atoms). It found 6 forms that the first hadn't, and missed 3. With a denser mesh (and a metal one layer thicker) or a wider sheet, the binding per atom of 12 clusters of four against free atoms moved by at most 0.09 eV (2%). Heaped less flat moved by at most 0.11 eV (10% of its mean size), but for one case whose new search missed the lowest heap, by 2.0 eV."], "members": [{"member": "Ag", "note": "Its own record lists doubts.", "PBEsol": 0.71, "r²SCAN+rVV10": 0.66, "RPBE": 0.5}, {"member": "Al", "note": "A reacted structure lies 3.0 eV lower in PBEsol. Its own record lists doubts.", "PBEsol": -1.02, "r²SCAN+rVV10": -1.18, "RPBE": -0.82}, {"member": "Au", "note": "In RPBE its lone adatom is another, from a wider search. Its own record lists doubts.", "PBEsol": 0.88, "r²SCAN+rVV10": 0.92, "RPBE": 0.65}, {"member": "Co", "note": "In r²SCAN+rVV10 its lone adatom is another, from a wider search. Its own record lists doubts.", "PBEsol": 1.13, "r²SCAN+rVV10": 0.79, "RPBE": 1.01}, {"member": "Cu", "note": "In r²SCAN+rVV10 and RPBE its lone adatom is another, from a wider search. Its own record lists doubts.", "PBEsol": 0.73, "r²SCAN+rVV10": 0.73, "RPBE": 0.61}, {"member": "Fe", "note": "Its own record lists doubts.", "PBEsol": 0.88, "r²SCAN+rVV10": 0.52, "RPBE": 0.76}, {"member": "Ir", "note": "Its own record lists doubts.", "PBEsol": 2.02, "r²SCAN+rVV10": 1.96, "RPBE": 1.81}, {"member": "Mg", "note": "A reacted structure lies 0.8 eV lower in PBEsol. Its own record lists doubts.", "PBEsol": -1.38, "r²SCAN+rVV10": -1.63, "RPBE": -1.16}, {"member": "Mo", "note": "Its flat form's atoms differ in height by 0.9 Å, so that form isn't a level layer. A reacted structure lies 5.2 eV lower in PBEsol. In r²SCAN+rVV10 and RPBE its lone adatom is another, from a wider search. Its own record lists doubts.", "PBEsol": 0.91, "r²SCAN+rVV10": 0.87}, {"member": "Ni", "note": "In RPBE its lone adatom is another, from a wider search. Its own record lists doubts.", "PBEsol": 1.08, "r²SCAN+rVV10": 0.89, "RPBE": 0.95}, {"member": "Pd", "note": "Its own record lists doubts.", "PBEsol": 1.12, "r²SCAN+rVV10": 1.13, "RPBE": 0.96}, {"member": "Pt", "note": "Its own record lists doubts.", "PBEsol": 1.47, "r²SCAN+rVV10": 1.48, "RPBE": 1.21}, {"member": "Rh", "note": "Its own record lists doubts.", "PBEsol": 1.58, "r²SCAN+rVV10": 1.5, "RPBE": 1.42}, {"member": "Ru", "note": "Its own record lists doubts.", "PBEsol": 1.85, "r²SCAN+rVV10": 1.71, "RPBE": 1.67}, {"member": "Zn", "note": "Its own record lists doubts.", "PBEsol": -0.09, "r²SCAN+rVV10": -0.21, "RPBE": -0.1}], "agreement": {"margin": 0.04, "r²SCAN+rVV10 against PBEsol": {"on_each_member's_sign": {"agree": 15, "disagree": 0}, "on_each_pair's_order": {"agree": 91, "disagree": 5, "too_close_to_tell": 9}, "mean_difference": -0.115, "mean_absolute_difference_as_percent_of_the_mean_size": 11.0, "mean_absolute_difference_in_changes_between_members_as_percent_of_their_mean_size": 13.9}, "RPBE against PBEsol": {"on_each_member's_sign": {"agree": 14, "disagree": 0}, "on_each_pair's_order": {"agree": 86, "disagree": 0, "too_close_to_tell": 5}, "mean_difference": -0.106, "mean_absolute_difference_as_percent_of_the_mean_size": 14.6, "mean_absolute_difference_in_changes_between_members_as_percent_of_their_mean_size": 14.0}}}]}